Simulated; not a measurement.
{"formula": "ZrNi6Al", "space_group": "P4/mmm", "property": "plasma frequency and Fermi velocity", "method": {"name": "r²SCAN", "program": "The DFT code and BoltzTraP2 26.3.1", "known_error": "In our tests on 28 metals, its plasma frequencies missed the measured ones by 13% in the median and were mostly too high, most of all in the magnets Fe and FeSn, at 1.7 and 2.6 times the measured."}, "notes": ["BoltzTraP2 interpolated the bands from 500 irreducible k-points. The sums over the Fermi surface are at 300 K, without spin–orbit coupling. The plasma frequency is Drude's, unscreened. All electrons are taken to have one mean free path λ, which isn't calculated. Correlations that make electrons heavier are left out.", "These are the figures of the magnetic order that is given, and can change much with that order."], "caution": "The crystal's structure or ground state is in some doubt; see the notes after the results.", "values": {"plasma_frequency_eV": 2.83, "rms_fermi_velocity_1e5_m_per_s": 2.6, "resistivity_times_mean_free_path_1e-16_ohm_m2": 21.7, "lowest_plasma_frequency_eV": 2.53, "highest_plasma_frequency_eV": 2.96, "resistivity_times_mean_free_path_along_best_axis_1e-16_ohm_m2": 21.2, "resistivity_times_mean_free_path_along_worst_axis_1e-16_ohm_m2": 22.9, "spin_polarisation_of_current_percent": 5}, "structure": {"cell": {"a": 3.665, "c": 7.07}, "sites": [["Zr", "1a", 0, 0, 0], ["Ni", "1c", 0.5, 0.5, 0], ["Ni", "1d", 0.5, 0.5, 0.5], ["Ni", "4i", 0, 0.5, 0.2661], ["Al", "1b", 0, 0, 0.5]], "relaxed_in": "r²SCAN", "starting_structure": "a guess, made by putting other elements into another crystal's structure, and relaxing or resizing it with learned potentials"}, "ground_state": {"method": "r²SCAN", "program": "dft", "energy_above_hull_meV_per_atom": 10, "magnetic_order": "ferromagnetic"}, "notes_on_the_results": {"notes": ["The plasma frequency is 2.96 eV in the ab plane and 2.53 along c, with a root mean square of 2.83.", "The resistivity times λ is 21.2 × 10⁻¹⁶ Ω m² in the ab plane and 22.9 along c, with a harmonic mean of 21.7.", "The mean plasma frequency is 2.05 eV for the majority spin and 1.95 eV for the minority spin, which add in squares. In these sums the two spins have 0.06 and 0.48 states per eV and atom, with root-mean-square velocities of 5.78 and 1.89 × 10⁵ m/s. With one relaxation time, the current's spin polarisation is 5%, in favour of the majority spin.", "The remaining notes are on the crystal's structure and ground state.", "DFT often gives a metal weak moments that the real one lacks, so this one's may not be real."]}, "run_times": {"this_property": ["r²SCAN single point with band energies, 5 runs (8 atoms, 968 k-points, spin-polarised): from 14 s (bands at 90 k-points) to 32 s (bands at 320 k-points) on 16 vCPUs (AMD EPYC), summing to 1.7 min.", "BoltzTraP2, band interpolation and Boltzmann transport, 3 runs (8 atoms): from 8 s (17 bands, 216 irreducible k-points) to 9 s (16 bands, 500 irreducible k-points) on 4 vCPUs (AMD EPYC), summing to 26 s.", "Together these used 28 vCPU-minutes."]}}